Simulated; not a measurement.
{"formula": "La2YSi2", "space_group": "P4/mbm", "property": "magnetic ground state among collinear orders", "method": {"name": "r²SCAN", "program": "dft", "known_error": "On metals with no moment on V to Ni or in an f shell in our tests, it told rightly whether a magnet has a net moment or is an antiferromagnet in 4 of 7, gave moments to 7 of 18 that have no magnetic order, and made weak magnets' moments several times too large. Its competing phases and elements may have used any of our builds. Put on one zero, their energies agreed within 0.13 meV per atom in nine of ten, but about one magnetic run in fifty ended in another state."}, "notes": ["The moments are spins alone, and a site's is that within a sphere whose radius is about 0.4 of its atom's shortest bond.", "The polarisation is averaged over about 0.1 eV."], "caution": "Some of these results are doubtful; see the notes after them.", "structure": {"cell": {"a": 7.717, "c": 4.545}, "sites": [["La", "4g", 0.1766, 0.6766, 0], ["Y", "2b", 0, 0, 0.5], ["Si", "4h", 0.3867, 0.8867, 0.5]], "relaxed_in": "r²SCAN", "starting_structure": "a guess, made by putting other elements into another crystal's structure, and relaxing or resizing it with learned potentials"}, "values": {"magnetic_order": "ferromagnetic", "kind_of_order_is_decided_in_this_method": false, "net_moment_μB_per_formula_unit": 0.6, "magnetisation_T": 0.051, "site_moments_μB": {"La": 0.07, "Y": 0.11}, "spin_polarisation_at_fermi_level_percent": 9, "list_of_orders": [{"order": "parallel spins", "energy_meV_per_magnetic_atom": 0}, {"order": "no moments", "energy_meV_per_magnetic_atom": 1.7}]}, "ground_state": {"method": "r²SCAN", "program": "dft", "energy_above_hull_meV_per_atom": 0}, "notes_on_the_results": {"notes": ["By their coarse meshes of k-points, the list's energies can be several meV off.", "The magnetic order is undecided, since the lowest states are too close to rank with confidence. One of them has no moments, and the values are for another. DFT often gives a metal weak moments that the real one lacks, so this one's may not be real.", "No state is clearly lower than this one, of those found from six collinear starts. The list's distances and energies, per La or Y atom, are from rougher runs with fewer k-points, on the structure relaxed from parallel spins. With the two compared states relaxed and with the full k-points, the best other state lies 2.8 meV per La or Y atom higher. One rougher run, whose opposed spins are slight within the atomic spheres, ended 0.6 meV per La or Y atom below parallel spins, and isn't counted among the other states."]}}